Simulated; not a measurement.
{"property": "ideal shear strength", "host": "SiO2", "host_structure": "α-cristobalite", "load": "shear on (0 1 0) along [1 0 0]", "series": ["Ideal strengths of α-cristobalite SiO2", "The ideal strength of α-cristobalite crystals in shear on (0 1 0) along [1 0 0]"], "definition": "The crystal's (0 1 0) planes, whose normal is z, are sheared evenly towards [1 0 0], which is x, with its atoms and the other five stresses relaxed. The ideal strength is the first peak of the true stress against the engineering strain, along a path that keeps the cell's periodicity and the symmetry that the load leaves. It is an upper bound for a crystal with no defects, and real ones usually fail far below it.", "method": "r²SCAN, PBEsol and RPBE each relaxed the crystal and followed its own path, in VASP 6.6.1 (a patched build), in a cell of 12 atoms with 128 k-points and Gaussian smearing of 0.07 eV. All values are from plane waves to 600 eV and the PAW datasets Si and O_GW_new. Stresses were corrected for the basis's Pulay stress. An optimiser of ours relaxed whatever the load's symmetry leaves free, until what was left should change the stress by about 1% or 0.02 GPa, though a point, even the peak, can be some 6% high where the crystal is about to give way. The highest point was then nudged, within that symmetry, and relaxed again more tightly. A fall of under 2% or 0.03 GPa isn't counted as a peak. The peak is the highest calculated point, so its strain can be off by half a step, and its stress can be about 2% low. HSE06 is a single point at r²SCAN's peak, on 32 k-points. Its stress is the slope of its energy along that path, with r²SCAN's change to the finer mesh added, so it only estimates its own peak. The runs had no spin. r²SCAN's path was tested near its highest stress, and further back if it was unstable there. The test took the phonons by finite displacements (Phonopy), at Γ alone, and long waves in every direction from the elastic constants under that stress. It misses instabilities at other wavevectors, and any that has healed by that strain. Wavevectors are in the conventional cell's reciprocal vectors. Gaps are those on the k-mesh. There is no spin–orbit coupling, zero-point motion or temperature.", "known_errors": "On the cases calculated so far, the main method missed its check against published measurements, most of them taken from abstracts or at second hand: a crystal's lowest limit in shear differed from the stress at an indenter's first pop-in by 38% (1.9 GPa) at the median of 22 crystals, and was the higher in 12, and the order was right in 83% of the pairs whose measurements differ by over 30%. In a sample of cases, a finer k-mesh with less smearing moved most peaks by under 1%, but several metals' by up to 7%. Where a curve pauses, the mesh can also decide whether that pause counts as the first peak, and so change the value severalfold. Single points in a second code, our DFT code, on the same structures gave most peak stresses within 2%, and all over 1 GPa within 6%. Where PBEsol's peak was estimated in the same way as HSE06's, as a test, it missed that functional's own by 1% at the median, but by over 10% in a few cases.", "peak_stress_GPa": {"r2SCAN": 17.0, "PBEsol": 15.5, "RPBE": 16.1, "HSE06": 17.3}, "agreement": "The methods span 1.8 GPa, or 11% of their mean size.", "strain_at_the_peak_percent": {"r2SCAN": 56.0, "PBEsol": 56.0, "RPBE": 56.9}, "how_the_path_ends": {"r2SCAN": "The stress falls steeply or the crystal gives way between the peak and a strain of 56.9%.", "PBEsol": "The stress passes through a smooth peak.", "RPBE": "The stress falls steeply or the crystal gives way between the peak and a strain of 57.8%."}, "earlier_instability": "In r²SCAN the path becomes unstable at about 53.3% strain and 16.1 GPa, which is 95% of its highest stress, by a long elastic wave that runs along about (-0.9, 0, 0.5) in x, y and z and moves the atoms along (-0.4, 0, -0.9). Beyond that the crystal would leave this path. It may fail there, or turn into a less symmetric form that carries more, which wasn't followed.", "peak_stress_over_modulus_under_this_load_r2SCAN": 0.61, "unstrained_crystal": {"space_group": "P4_12_12 (92)", "conventional_cell_to_which_the_indices_refer": {"r2SCAN": {"a_ang": 4.97, "c_ang": 6.899}, "PBEsol": {"a_ang": 5.024, "c_ang": 7.001}, "RPBE": {"a_ang": 5.134, "c_ang": 7.18}}, "modulus_under_this_load_from_the_elastic_constants_r2SCAN_GPa": 27.9, "the_same_from_a_parabola_through_the_path's_first_three_points_r2SCAN_GPa": 28.2, "structure_r2SCAN": {"cell_ang": [[4.97, 0.0, 0.0], [0.0, 0.0, 4.97], [0.0, -6.899, 0.0]], "atoms_ang": ["Si 1.508 0.000 1.508", "Si 3.462 -3.449 3.462", "Si 0.977 -1.725 3.993", "Si 3.993 -5.174 0.977", "O 1.181 -1.260 0.554", "O 3.789 -4.709 4.416", "O 1.931 -2.984 3.667", "O 3.039 -6.434 1.304", "O 1.304 -0.465 3.039", "O 3.667 -3.914 1.931", "O 0.554 -5.639 1.181", "O 4.416 -2.190 3.789"]}}, "path_r2SCAN": {"columns": ["strain_percent", "stress_GPa", "energy_meV_per_atom", "volume_change_percent", "strain_along_z_percent", "the_Si–O_bond_that_stretches_most_ang", "gap_eV"], "rows": ["0.0 | 0.0 | 0.0 | 0.0 | 0.0 | 1.613 | 6.36", "1.4 | 0.39 | 0.2 | 0.0 | 0.0 | 1.613 | 6.36", "3.5 | 0.97 | 1.5 | 0.0 | -0.1 | 1.613 | 6.35", "7.0 | 1.93 | 6.0 | -0.8 | -0.3 | 1.613 | 6.33", "10.5 | 2.86 | 13.5 | -1.7 | -0.6 | 1.614 | 6.3", "14.0 | 3.77 | 23.9 | -2.8 | -1.1 | 1.615 | 6.25", "17.5 | 4.66 | 37.2 | -4.1 | -1.8 | 1.616 | 6.19", "21.0 | 5.54 | 53.2 | -5.5 | -2.5 | 1.618 | 6.1", "24.5 | 6.42 | 72.0 | -7.0 | -3.5 | 1.62 | 6.0", "28.0 | 7.3 | 93.5 | -8.5 | -4.7 | 1.623 | 5.88", "31.5 | 8.24 | 117.8 | -9.8 | -5.8 | 1.626 | 5.73", "35.0 | 9.26 | 144.9 | -11.0 | -6.9 | 1.629 | 5.56", "38.5 | 10.4 | 175.6 | -12.2 | -8.0 | 1.632 | 5.36", "42.0 | 11.6 | 209.7 | -13.2 | -9.1 | 1.637 | 5.14", "45.5 | 13.0 | 248.2 | -14.1 | -10.2 | 1.64 | 4.9", "49.0 | 14.5 | 291.3 | -14.8 | -11.3 | 1.644 | 4.63", "52.5 | 15.8 | 338.6 | -15.4 | -12.4 | 1.65 | 4.35", "56.0 | 17.0 | 389.7 | -15.9 | -13.8 | 1.655 | 4.09", "56.9 | 13.2 | 420.3 | -17.7 | -16.2 | 1.651 | 4.14"]}, "tests_of_stability_r2SCAN": {"columns": ["strain_percent", "lowest_phonon", "stiffness_of_the_softest_long_wave_GPa"], "rows": ["35.0 | 3.27 THz at Γ | 16.1", "49.0 | 2.84 THz at Γ | 14.9", "52.5 | 2.38 THz at Γ | 7.7", "56.0 | 1.42 THz at Γ | -25.2"]}, "path_PBEsol_strain_percent_and_stress_GPa": "0.0 0.0; 1.4 0.36; 3.5 0.91; 7.0 1.8; 10.5 2.67; 14.0 3.51; 17.5 4.33; 21.0 5.14; 24.5 5.94; 28.0 6.74; 31.5 7.63; 35.0 8.53; 38.5 9.55; 42.0 10.7; 45.5 12.0; 49.0 13.4; 52.5 14.8; 54.2 15.3; 55.1 15.4; 56.0 15.5; 56.9 14.9; 57.8 11.2; 59.5 10.1", "path_RPBE_strain_percent_and_stress_GPa": "0.0 0.0; 1.4 0.39; 3.5 0.97; 7.0 1.93; 10.5 2.87; 14.0 3.79; 17.5 4.69; 21.0 5.57; 24.5 6.46; 28.0 7.34; 31.5 8.25; 35.0 9.21; 38.5 10.2; 42.0 11.3; 45.5 12.4; 49.0 13.6; 52.5 14.7; 56.0 15.8; 56.9 16.1; 57.8 12.2", "at_the_highest_stress_r2SCAN": {"space_group": "P2_1 (4)", "stresses_xx_yy_zz_yz_xz_xy_GPa_tension_positive": [0.03, -0.02, 0.0, 0.0, 17.0, 0.0], "bonds_in_the_cell_with_their_lengths_unstrained_and_here_ang": ["6 Si–O: 1.61 to 1.65", "8 Si–O: 1.61 to 1.63", "2 Si–O: 1.61 to 1.62"], "structure": {"cell_ang": [[4.595, 0.0, 0.0], [2.783, 0.0, 4.285], [0.0, -7.277, 0.0]], "atoms_ang": ["Si 2.125 -0.034 1.173", "Si 5.253 -3.672 3.112", "Si 2.977 -1.769 3.709", "Si 4.401 -5.407 0.576", "O 1.085 -1.190 0.680", "O 6.293 -4.828 3.605", "O 3.775 -3.179 3.565", "O 3.602 -6.818 0.720", "O 2.723 -0.582 2.615", "O 4.655 -4.220 1.670", "O 1.334 -5.980 0.611", "O 6.044 -2.342 3.674"]}}, "gaps_there_on_HSE06's_mesh_eV": {"HSE06": 5.3, "r2SCAN": 4.09}, "run_times": ["r²SCAN relaxation of the crystal, in VASP (12 atoms): 330 s on 32 vCPUs (Intel Xeon).", "r²SCAN relaxations along the path, in VASP, 4 runs (12 atoms): 363 to 1,627 s each on 32 vCPUs (AMD EPYC, Intel Xeon).", "HSE06 single point at the peak, in VASP (12 atoms): 331 s on 32 vCPUs (AMD EPYC).", "r²SCAN single point at the peak, in VASP (12 atoms): 19 s on 32 vCPUs (Intel Xeon).", "r²SCAN phonons and stiffness of the unstrained crystal, in VASP (24 atoms): 774 s on 32 vCPUs (AMD EPYC).", "r²SCAN phonons and stiffness of the strained crystal, in VASP, 4 runs (12 atoms): 1,210 to 2,232 s each on 32 vCPUs (AMD EPYC, Intel Xeon).", "PBEsol relaxation of the crystal, in VASP (12 atoms): 84 s on 32 vCPUs (Intel Xeon).", "PBEsol relaxations along the path, in VASP, 2 runs (12 atoms): 666 to 1,408 s each on 32 vCPUs (AMD EPYC, Intel Xeon).", "RPBE relaxation of the crystal, in VASP (12 atoms): 97 s on 32 vCPUs (AMD EPYC).", "RPBE relaxations along the path, in VASP, 2 runs (12 atoms): 1,211 to 1,346 s each on 32 vCPUs (AMD EPYC)."]}